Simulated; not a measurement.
{"material": "Pm-3m MgAg(110) on F-43m CdTe(110)", "family": "metals on semiconductors and insulators", "design": {"substrate": "CdTe", "film": "MgAg", "fit": 1}, "method": "One abrupt interface between two stoichiometric slabs in vacuum, at 0 K, with the film strained to the substrate. Each crystal was relaxed beforehand in r²SCAN+rVV10 in VASP. The learned potential PET-MAD ranked its faces and endings, and with D3 chose the arrangement, and but for a ferromagnet set the film's thinning and inner displacements and each slab's far face, which DFT holds as they are. r²SCAN+rVV10 in our DFT code (PAW, 480 eV, dipole correction) relaxed up to 6 Å on each side of the interface, and the same atoms of each slab alone, for up to three pairs of endings. The values are those of the pair with the highest work of separation less what its two cuts cost in the potential. Band edges are those of the unstrained bulk crystals in HSE06, plus any spin–orbit shift from r²SCAN in VASP, lined up by the atoms' potentials in each slab's middle, and followed to the interface along any field there.", "check_against_measurements": {"summary": "The barriers were compared with published measurements on 249 pairs, whatever face was measured and with a pair's two barriers related by its measured gap, and were 0.45 eV off for electrons and 0.53 for holes (root mean square), with the largest misses on wide gaps. Their differences between two substrates under one metal beat predicting none, though for electrons only narrowly without the gaps of over 5 eV, but those between two metals on one substrate didn't: they were 0.44 eV off against 0.38, though 70% of those measured at 0.2 eV or more had the right sign. The works were compared with those of 62 pairs, mostly from liquid drops on ceramics or glass and then raised by 28% (the median by which the solid metals' calculated surface energies exceed their liquids' measured surface tensions), and were 0.76 J/m² too high on average, most of all on nitrides, SiC and diamond, and their differences were worse than predicting none (1.04 against 0.54 J/m²). The dipole is unchecked. Where two metals' barriers were calculated to differ by 0.65 eV or more, the measured difference was typically a third of that, so a ranking of metals is the calculation's, and may not hold in real contacts. The 25 electron barriers that were calculated at 0.6 eV or less, with 1.5 eV or more for holes, were 0.5 eV too low on average. About a fifth of the library was added after this comparison: most of its magnets, ordered alloys and semimetals, every crystal of over 24 atoms, and those with Pr, Nd or a noble gas. Eleven electron barriers with those metals, seven of them Cr's, were then 0.77 eV off, or 0.43 without Cr on BN, which was 2.2 eV too low. Three more were stopped unfinished.", "properties": {"electron barrier": {"bar": "missed, with an error in a change of substrate of 0.63 eV, against a bar of 0.40 and 1.31 for predicting no change", "least_change_taken_as_resolved": "0.65 eV"}, "hole barrier": {"bar": "missed, with an error in a change of substrate of 0.80 eV, against a bar of 0.40 and 1.71 for predicting no change", "least_change_taken_as_resolved": "0.8 eV"}}, "failed": {"a barrier's change between two metals on one substrate": "an error of 0.44 eV, against a bar of 0.40 and 0.38 for predicting no change", "work of separation": "an error in a change of 1.04 J/m², against a bar of 0.45 and 0.54 for predicting no change"}}, "known_limit": "Against measurements of liquid metals on crystals with a gap, this method's works of separation did worse than predicting no change. They are those of ideal, clean faces, and can be many times the measured ones, above all on diamond, SiC and nitrides. Our DFT code often warns that a k-mesh, which is shifted off Γ, lacks the crystal's symmetry. For 107 bulk crystals with that warning, the HSE06 gaps were within 0.1 eV of VASP's. Its effect on the slabs is untested.", "warnings": ["Nothing tests whether the two crystals would react, or whether this interface could be grown. Other faces, endings or oxygen contents can give very different values."], "substrate": {"formula": "CdTe", "space_group": "F-43m", "lattice_lengths_A": [6.527, 6.527, 6.527], "face": "(110)", "cells_in_the_ending": 1, "outer_planes_before_relaxing": "CdTe, CdTe at 2.3 Å", "hse06_gap_eV": 1.29, "spin_orbit_coupling_included": true, "bare_ionisation_energy_eV": 5.45, "bare_electron_affinity_eV": 4.16}, "film": {"formula": "MgAg", "space_group": "Pm-3m", "lattice_lengths_A": [3.286, 3.286, 3.286], "face": "(110)", "cells_in_the_ending": 1, "outer_planes_before_relaxing": "MgAg, MgAg at 2.3 Å", "bare_work_function_eV": 4.18}, "fit": "2 cells of MgAg(110) on 1 of CdTe(110), with [1-10] along [1-10], in 30.1 Å² and 40 atoms; the film is strained by −0.7% and −0.7% in the plane and +0.5% along its normal", "values": {"electron_barrier_eV": 0.25, "hole_barrier_eV": 1.04, "work_of_separation_J_per_m2": 0.96, "shortest_distance_across_A": 2.76, "interface_dipole_eV": -0.22}, "standard_errors": {}, "definitions": {"electron_barrier_eV": "The substrate's conduction edge less the Fermi level.", "hole_barrier_eV": "The Fermi level less the substrate's valence edge.", "work_of_separation_J_per_m2": "The energy to part the interface into two relaxed slabs, with the film still strained.", "shortest_distance_across_A": "The shortest distance between an atom of the substrate and one of the film.", "interface_dipole_eV": "How far joining raises the film's levels against the substrate's, from where a common vacuum level puts them."}, "search": ["the learned potential PET-MAD, with D3's dispersion, relaxed 32 placings, and has a work of separation of 1.05 J/m² for this one", "CdTe ends, before relaxing and in one cell of its face, in CdTe, CdTe at 2.3 Å", "MgAg ends, before relaxing and in one cell of its face, in MgAg, MgAg at 2.3 Å"], "other_endings": [], "bonding": "shortest distance across 2.76 Å (Ag–Cd, the film's atom first); contacts within 1.17 times their covalent radii and 0.7 Å of both atoms' shortest: Ag–Cd 6.6 per nm² at 2.76–3.06 Å, Mg–Te 6.6 per nm² at 2.87–3.01 Å, Mg–Cd 6.6 per nm² at 3.14–3.15 Å", "structure": {"cell_A": [[4.615, 0.0, 0.0], [0.0, 6.527, 0.0], [0.0, 0.0, 46.08]], "symbols": "Cd Te Cd Te Cd Te Cd Te Cd Te Cd Te Cd Te Cd Te Cd Te Cd Te Mg Ag Mg Ag Mg Ag Mg Ag Mg Ag Mg Ag Mg Ag Mg Ag Mg Ag Mg Ag", "substrate_atoms": 20, "positions_from_the_learned_potential_A": [[2.3, 3.73, 7.49], [4.61, 5.04, 6.68], [4.61, 6.46, 9.1], [2.3, 1.58, 9.23], [2.31, 3.26, 11.49], [0.0, 4.9, 11.49], [0.0, 6.53, 13.8], [2.31, 1.63, 13.8], [2.31, 3.26, 16.11], [0.0, 4.9, 16.11], [0.0, 0.0, 18.42], [2.31, 1.63, 18.42], [2.31, 3.26, 20.73], [0.0, 4.9, 20.73], [0.0, 0.0, 23.03], [2.31, 1.63, 23.03], [2.31, 3.32, 25.26], [4.61, 4.93, 25.38], [4.61, 6.26, 27.85], [2.31, 1.64, 27.6], [2.31, 6.51, 39.4], [0.01, 1.62, 39.17], [0.01, 6.51, 36.94], [2.32, 1.62, 37.02], [2.32, 6.51, 34.67], [0.01, 1.62, 34.67], [0.02, 0.0, 32.4], [2.32, 1.62, 32.28], [2.33, 6.44, 30.0], [0.02, 1.67, 30.17], [2.31, 3.25, 39.4], [0.01, 4.88, 39.17], [0.01, 3.25, 36.94], [2.32, 4.88, 37.02], [2.32, 3.25, 34.67], [0.01, 4.88, 34.67], [0.02, 3.24, 32.41], [2.32, 4.87, 32.31], [2.33, 3.33, 29.88], [0.02, 4.86, 30.21]], "relaxed_positions_A": [[2.3, 3.73, 7.49], [4.61, 5.04, 6.68], [4.61, 6.46, 9.1], [2.3, 1.58, 9.23], [2.31, 3.26, 11.49], [0.0, 4.9, 11.49], [0.0, 6.53, 13.8], [2.31, 1.63, 13.8], [2.31, 3.26, 16.11], [0.0, 4.9, 16.11], [0.0, 0.0, 18.42], [2.31, 1.63, 18.42], [2.31, 3.26, 20.73], [0.0, 4.9, 20.73], [0.0, 0.0, 23.03], [2.31, 1.63, 23.03], [2.31, 3.35, 25.25], [4.62, 4.94, 25.37], [4.62, 6.28, 27.88], [2.31, 1.63, 27.53], [2.32, 6.49, 39.51], [0.01, 1.59, 39.29], [0.02, 6.48, 37.06], [2.32, 1.59, 37.13], [2.32, 6.49, 34.78], [0.02, 1.59, 34.78], [0.02, -0.05, 32.5], [2.32, 1.6, 32.33], [2.32, 6.45, 30.01], [0.02, 1.63, 30.29], [2.32, 3.22, 39.51], [0.01, 4.85, 39.29], [0.02, 3.22, 37.06], [2.32, 4.85, 37.13], [2.32, 3.22, 34.78], [0.02, 4.85, 34.78], [0.02, 3.24, 32.48], [2.32, 4.85, 32.34], [2.32, 3.29, 29.87], [0.02, 4.86, 30.25]], "largest_force_eV_per_A": 0.013}, "run_times": ["structure search with the learned potential PET-MAD and D3 (40 atoms): 59 s on 16 vCPUs (AMD EPYC).", "r²SCAN+rVV10 potentials and edges of a bulk crystal in our DFT code (2 atoms): 4 s on 16 vCPUs (AMD EPYC).", "HSE06 band edges of a bulk crystal in our DFT code (2 atoms): 9 s on 16 vCPUs (AMD EPYC).", "r²SCAN+rVV10 relaxation of a slab in our DFT code, 3 runs (20 to 40 atoms): 19 to 92 s each on 16 vCPUs (AMD EPYC).", "r²SCAN+rVV10 single point of a slab in our DFT code, 3 runs (20 to 40 atoms): 23 to 102 s each on 16 vCPUs (Intel Xeon)."]}